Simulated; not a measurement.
{"material": "P-3m1 CaI₂(0001) on F-43m AlAs(110)", "family": "junctions of semiconductors and insulators", "design": {"substrate": "AlAs", "film": "CaI2", "fit": 1}, "method": "One abrupt interface between two stoichiometric slabs in vacuum, at 0 K, with the film strained to the substrate. Indices are on the axes of each space group's standard setting. Each crystal was relaxed beforehand in r²SCAN+rVV10 in VASP. The learned potential PET-MAD ranked its faces and endings, and with D3 chose the arrangement, and but for magnetic metals and some other magnets set the film's thinning and inner displacements and each slab's far face, which DFT holds as they are. r²SCAN+rVV10 in our DFT code (PAW, 480 eV, dipole correction) relaxed up to 6 Å on each side of the interface, and the same atoms of each slab alone, for up to three pairs of endings. The values are those of the pair with the highest work of separation less the cost of its two cuts, which is the potential's less what the bare slabs gain in DFT. Band edges are those of the unstrained bulk crystals in HSE06, plus any spin–orbit shift from r²SCAN in VASP, lined up by the atoms' potentials in each slab's middle, and followed to the interface along any field there.", "check_against_measurements": {"summary": "The valence offsets were compared with published measurements on 103 pairs, whatever face was measured, and the conduction offsets on 40, many of them derived from measured gaps. They were 0.91 and 0.93 eV off (root mean square). Half of the valence offsets were within 0.38 eV, but 19 missed by over 1 eV, and the worst by 3.9 eV. Sorted afterwards, those with a face that is said to be made neutral by a partly filled plane, or with a warning of a field, did no better than predicting no change, and those with a gap of over 6 eV were about 1.2 eV off. The work and the dipole are unchecked. About a fifth of the library was added after this comparison: most of its magnets, ordered alloys and semimetals, every crystal of over 24 atoms, and those with Pr, Nd or a noble gas.", "properties": {"valence offset": {"bar": "missed, with a mean error in a change of 0.92 eV, against a bar of 0.35 and 1.76 for predicting no change", "least_change_taken_as_resolved": "0.95 eV"}, "conduction offset": {"bar": "missed, with a mean error in a change of 0.70 eV, against a bar of 0.35 and 1.42 for predicting no change", "least_change_taken_as_resolved": "0.95 eV"}}}, "known_limit": "Our DFT code often warns that a k-mesh, which is shifted off Γ, lacks the crystal's symmetry. For 107 bulk crystals with that warning, the HSE06 gaps were within 0.1 eV of VASP's. Its effect on the slabs is untested.", "warnings": ["Nothing tests how far the two crystals would react in time, or whether this interface could be grown. Other faces, endings or oxygen contents can give very different values."], "substrate": {"formula": "AlAs", "space_group": "F-43m", "lattice_lengths_A": [5.667, 5.667, 5.667], "face": "(110)", "cells_in_the_ending": 1, "outer_planes_before_relaxing": "AlAs, AlAs at 2.0 Å", "on_the_relaxed_bare_face": "each element's outermost atom lies at a depth of 0.0 Å for As and 0.7 Å for Al", "hse06_gap_eV": 1.98, "r2scan_rvv10_gap_without_spin_orbit_coupling_eV": 1.76, "spin_orbit_coupling_included": true, "bare_ionisation_energy_eV": 5.74, "bare_electron_affinity_eV": 3.76}, "film": {"formula": "CaI2", "space_group": "P-3m1", "lattice_lengths_A": [4.473, 4.473, 6.988], "face": "(0001)", "cells_in_the_ending": 1, "outer_planes_before_relaxing": "I, Ca at 1.8 Å", "on_the_relaxed_bare_face": "each element's outermost atom lies at a depth of 0.0 Å for I and 1.7 Å for Ca", "note": "The lattice lengths are the unstrained crystal's, and the bare levels the strained film's.", "hse06_gap_eV": 4.28, "r2scan_rvv10_gap_without_spin_orbit_coupling_eV": 3.91, "spin_orbit_coupling_included": true, "bare_ionisation_energy_eV": 6.84, "bare_electron_affinity_eV": 2.56}, "fit": "5 cells of CaI₂(0001) on 4 of AlAs(110), with [1-100] along [1-10], in 90.8 Å² and 117 atoms; the film is strained by +3.5% and +1.4% in the plane and −2.4% along its normal", "values": {"valence_offset_eV": -1.31, "conduction_offset_eV": 0.99, "work_of_separation_J_per_m2": 0.18, "shortest_distance_across_A": 3.89, "interface_dipole_eV": -0.21, "alignment": "straddling (type I), with the lower conduction edge in AlAs and the higher valence edge in AlAs"}, "standard_errors": {}, "definitions": {"valence_offset_eV": "The film's valence edge less the substrate's.", "conduction_offset_eV": "The film's conduction edge less the substrate's.", "work_of_separation_J_per_m2": "The energy to part the interface into two relaxed slabs, with the film still strained.", "shortest_distance_across_A": "The shortest distance between an atom of the substrate and one of the film.", "interface_dipole_eV": "How far joining raises the film's levels against the substrate's, from where a common vacuum level puts them."}, "search": ["the learned potential PET-MAD, with D3's dispersion, relaxed 32 placings, and has a work of separation of 0.15 J/m² for this one", "AlAs ends, before relaxing and in one cell of its face, in AlAs, AlAs at 2.0 Å", "CaI₂ ends, before relaxing and in one cell of its face, in I, Ca at 1.8 Å"], "other_endings": [], "bonding": "shortest distance across 3.89 Å (I–As, the film's atom first); contacts within 1.17 times their covalent radii and 0.7 Å of both atoms' shortest: none", "structure": {"cell_A": [[-8.015, 0.0, 0.0], [-4.007, -11.334, 0.0], [0.0, 0.0, 50.4]], "symbols": "Al As Al As Al As Al As Al As Al As Al As Al As Al As Al As Al As Al As Al As Al As Al As Al As Al As Al As Al As Al As Al As Al As Al As Al As Al As Al As Al As Al As Al As Al As Al As Al As Al As Al As Al As Al As I Ca I I Ca I I Ca I I Ca I I Ca I I Ca I I Ca I I Ca I I Ca I I Ca I I Ca I I Ca I I Ca I I Ca I I Ca I", "substrate_atoms": 72, "positions_from_the_learned_potential_A": [[-8.02, -6.1, 7.51], [-6.01, -1.59, 6.83], [-6.01, -2.82, 8.95], [-8.02, -4.24, 9.07], [-8.01, -5.68, 11.07], [-6.01, -1.44, 11.03], [-6.01, -2.83, 13.05], [-8.01, -4.25, 13.05], [-8.01, -5.67, 15.06], [-6.01, -1.42, 15.06], [-6.01, -2.83, 17.06], [-8.01, -4.25, 17.06], [-8.01, -5.68, 19.04], [-6.01, -1.44, 19.08], [-6.01, -2.82, 21.15], [-8.02, -4.24, 21.05], [-8.02, -6.1, 22.59], [-6.01, -1.6, 23.28], [-4.01, -6.1, 7.51], [-2.01, -1.59, 6.83], [-2.0, -2.82, 8.95], [-4.01, -4.24, 9.07], [-4.01, -5.68, 11.07], [-2.0, -1.44, 11.03], [-2.0, -2.83, 13.05], [-4.01, -4.25, 13.05], [-4.01, -5.67, 15.06], [-2.0, -1.42, 15.06], [-2.0, -2.83, 17.06], [-4.01, -4.25, 17.06], [-4.01, -5.68, 19.04], [-2.01, -1.44, 19.08], [-2.01, -2.82, 21.15], [-4.01, -4.24, 21.05], [-4.01, -6.09, 22.6], [-2.01, -1.6, 23.27], [-4.01, -0.43, 7.51], [-6.01, -7.25, 6.83], [-6.01, -8.49, 8.95], [-8.02, -9.91, 9.07], [-4.01, -0.01, 11.07], [-6.01, -7.11, 11.03], [-6.01, -8.5, 13.05], [-8.01, -9.92, 13.05], [-8.01, -11.33, 15.06], [-6.01, -7.08, 15.06], [-6.01, -8.5, 17.06], [-8.01, -9.92, 17.06], [-4.01, -0.01, 19.05], [-6.01, -7.11, 19.08], [-6.01, -8.49, 21.15], [-8.02, -9.91, 21.05], [-4.01, -0.43, 22.61], [-6.01, -7.26, 23.27], [-8.02, -0.43, 7.51], [-10.02, -7.25, 6.83], [-10.02, -8.49, 8.95], [-4.01, -9.91, 9.07], [-8.01, -0.01, 11.07], [-10.02, -7.11, 11.03], [-10.02, -8.5, 13.05], [-4.01, -9.92, 13.05], [-4.01, -11.33, 15.06], [-10.02, -7.08, 15.06], [-10.02, -8.5, 17.06], [-4.01, -9.92, 17.06], [-8.01, -0.01, 19.04], [-10.02, -7.11, 19.08], [-10.02, -8.49, 21.15], [-4.01, -9.92, 21.05], [-8.02, -0.44, 22.6], [-10.02, -7.26, 23.27], [-2.8, -1.83, 43.57], [-5.47, -10.9, 41.85], [-8.13, -10.9, 40.13], [-2.76, -1.83, 36.79], [-5.42, -10.9, 35.06], [-8.09, -10.9, 33.32], [-2.73, -1.81, 29.99], [-5.33, -10.89, 28.32], [-7.97, -10.87, 26.5], [-6.81, -4.1, 43.57], [-5.47, -1.83, 41.85], [-8.13, -1.83, 40.13], [-6.77, -4.1, 36.79], [-5.42, -1.83, 35.06], [-8.09, -1.84, 33.32], [-6.64, -4.09, 29.98], [-5.33, -1.84, 28.21], [-8.03, -1.84, 26.63], [-6.81, -8.63, 43.57], [-5.47, -6.37, 41.85], [-8.13, -6.37, 40.13], [-6.77, -8.63, 36.79], [-5.42, -6.37, 35.06], [-8.09, -6.37, 33.32], [-6.7, -8.61, 29.97], [-5.32, -6.36, 28.24], [-8.01, -6.31, 26.59], [-2.8, -6.37, 43.57], [-1.46, -4.1, 41.85], [-4.12, -4.1, 40.13], [-2.76, -6.37, 36.79], [-9.43, -4.1, 35.06], [-4.08, -4.1, 33.32], [-2.7, -6.38, 29.99], [-9.35, -4.09, 28.35], [-3.95, -4.11, 26.49], [-10.82, -10.9, 43.57], [-9.47, -8.64, 41.85], [-4.12, -8.63, 40.13], [-10.77, -10.9, 36.79], [-9.43, -8.63, 35.06], [-4.08, -8.64, 33.32], [-10.65, -10.91, 29.97], [-9.35, -8.63, 28.25], [-3.99, -8.68, 26.55]], "relaxed_positions_A": [[-8.02, -6.1, 7.51], [-6.01, -1.59, 6.83], [-6.01, -2.82, 8.95], [-8.02, -4.24, 9.07], [-8.01, -5.68, 11.07], [-6.01, -1.44, 11.03], [-6.01, -2.83, 13.05], [-8.01, -4.25, 13.05], [-8.01, -5.67, 15.06], [-6.01, -1.42, 15.06], [-6.01, -2.83, 17.06], [-8.01, -4.25, 17.06], [-8.01, -5.68, 19.05], [-6.01, -1.44, 19.09], [-6.01, -2.82, 21.15], [-8.01, -4.24, 21.06], [-8.01, -6.08, 22.62], [-6.0, -1.59, 23.28], [-4.01, -6.1, 7.51], [-2.01, -1.59, 6.83], [-2.0, -2.82, 8.95], [-4.01, -4.24, 9.07], [-4.01, -5.68, 11.07], [-2.0, -1.44, 11.03], [-2.0, -2.83, 13.05], [-4.01, -4.25, 13.05], [-4.01, -5.67, 15.06], [-2.0, -1.42, 15.06], [-2.0, -2.83, 17.06], [-4.01, -4.25, 17.06], [-4.01, -5.68, 19.05], [-2.0, -1.44, 19.08], [-2.0, -2.82, 21.15], [-4.01, -4.24, 21.06], [-4.01, -6.08, 22.63], [-2.01, -1.59, 23.28], [-4.01, -0.43, 7.51], [-6.01, -7.25, 6.83], [-6.01, -8.49, 8.95], [-8.02, -9.91, 9.07], [-4.01, -0.01, 11.07], [-6.01, -7.11, 11.03], [-6.01, -8.5, 13.05], [-8.01, -9.92, 13.05], [-8.01, -11.33, 15.06], [-6.01, -7.08, 15.06], [-6.01, -8.5, 17.06], [-8.01, -9.92, 17.06], [-4.01, -0.01, 19.05], [-6.01, -7.11, 19.09], [-6.0, -8.48, 21.15], [-8.01, -9.9, 21.06], [-4.01, -0.4, 22.64], [-6.01, -7.26, 23.28], [-8.02, -0.43, 7.51], [-10.02, -7.25, 6.83], [-10.02, -8.49, 8.95], [-4.01, -9.91, 9.07], [-8.01, -0.01, 11.07], [-10.02, -7.11, 11.03], [-10.02, -8.5, 13.05], [-4.01, -9.92, 13.05], [-4.01, -11.33, 15.06], [-10.02, -7.08, 15.06], [-10.02, -8.5, 17.06], [-4.01, -9.92, 17.06], [-8.01, -0.01, 19.05], [-10.02, -7.11, 19.09], [-10.02, -8.48, 21.15], [-4.01, -9.91, 21.06], [-8.01, -0.42, 22.62], [-10.02, -7.26, 23.28], [-2.76, -1.82, 43.67], [-5.42, -10.89, 41.95], [-8.08, -10.89, 40.23], [-2.71, -1.82, 36.89], [-5.38, -10.89, 35.15], [-8.04, -10.89, 33.42], [-2.73, -1.82, 29.98], [-5.34, -10.89, 28.29], [-7.97, -10.87, 26.47], [-6.77, -4.09, 43.67], [-5.42, -1.83, 41.95], [-8.08, -1.83, 40.23], [-6.72, -4.09, 36.89], [-5.38, -1.83, 35.15], [-8.04, -1.83, 33.42], [-6.64, -4.09, 29.96], [-5.33, -1.84, 28.19], [-8.03, -1.84, 26.62], [-6.77, -8.62, 43.67], [-5.42, -6.36, 41.95], [-8.08, -6.36, 40.23], [-6.72, -8.62, 36.89], [-5.38, -6.36, 35.15], [-8.04, -6.36, 33.42], [-6.71, -8.61, 29.96], [-5.32, -6.37, 28.22], [-8.01, -6.3, 26.58], [-2.76, -6.36, 43.67], [-1.41, -4.09, 41.95], [-4.07, -4.09, 40.23], [-2.71, -6.36, 36.89], [-9.38, -4.09, 35.15], [-4.03, -4.09, 33.42], [-2.7, -6.39, 29.98], [-9.36, -4.09, 28.33], [-3.95, -4.12, 26.47], [-10.77, -10.89, 43.67], [-9.43, -8.63, 41.95], [-4.07, -8.63, 40.23], [-10.73, -10.89, 36.89], [-9.38, -8.63, 35.15], [-4.03, -8.63, 33.42], [-10.66, -10.91, 29.96], [-9.35, -8.63, 28.22], [-4.0, -8.68, 26.53]], "largest_force_eV_per_A": 0.018}, "run_times": ["structure search with the learned potential PET-MAD and D3 (117 atoms): 167 s on 16 vCPUs (AMD EPYC).", "r²SCAN+rVV10 potentials and edges of a bulk crystal in our DFT code, 2 runs (2 to 3 atoms): 3 to 4 s each on 16 vCPUs (AMD EPYC).", "HSE06 band edges of a bulk crystal in our DFT code, 2 runs (2 to 3 atoms): 5 to 6 s each on 16 vCPUs (AMD EPYC).", "r²SCAN+rVV10 relaxation of a slab in our DFT code, 3 runs (45 to 117 atoms): 19 to 424 s each on 16 vCPUs (AMD EPYC, Intel Xeon).", "r²SCAN+rVV10 single point of a slab in our DFT code, 3 runs (45 to 117 atoms): 21 to 192 s each on 16 vCPUs (AMD EPYC)."]}